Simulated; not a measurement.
{"series": "Wet etching by water, helped by H₃PO₄, with 3 further water molecules: Si(OH)–OSi(OH)₃, with OH or OSi(OH)₃ on the centre", "what_changes": "the number of OSi(OH)₃ groups on the centre", "about": "These values are gathered from the members' own records, and the series may have further members that aren't given here. A pair of members is compared in the methods that have both. The methods disagree on it if two put it in opposite orders, each by more than any stated margin, and it's otherwise too close to tell if one is within that margin. Signs are counted likewise. A percentage is null where the mean size is within the margin. Agreement between methods doesn't show that they're right.", "quantities": [{"quantity": "the free-energy barrier at 25 °C, in kJ/mol, as the largest rise from the separate reactants, their complex or an intermediate", "methods_and_checks": ["Each cluster is a free molecule, whose name gives the bond that breaks after a dash, or as atoms 1 and 2 of its SMILES, and one step's rate isn't a film's etch rate. The functionals' values are def2-TZVPD single points by PySCF 2.15.1, in SMD water unless another continuum is named, on B3LYP-D4's structures, which a learned potential proposed, and with B3LYP-D4's vibrations. Any CCSD(T) is Psi4 1.11's DLPNO, with MP2's correction to the basis limit and ωB97M-V's solvation. The separate reactants are the cluster alone, and the etchant with its waters, each at 1 mol/L but for water, which is pure. Every method's barrier is along the path whose top is the lowest found by ωB97M-V, though it may start from a minimum beside that path, and every method's highest free energy is on that same path, which needn't be the lowest by the other methods. These calculations missed their check against measurements. ωB97M-V's barriers are 13 kJ/mol (17%) off on average for molecules in water, and order 49 of 53 clearly different pairs rightly, but its differences are about as far off as the measured ones are large. Against films' etch rates it's 27 kJ/mol (30%) off for Si, Ge and their compounds, and 44 (54%) too low for metals' oxides. It orders only 24 of 35 clear pairs of films rightly, and wrongly makes nitride faster than silica in dilute HF, and Ge slower than Si in H₂O₂.", "Water's own path also runs in such a bath, so a barrier above water's doesn't mean that this etchant slows the step."], "members": [{"member": "Si(OH)₃–OSi(OH)₃", "note": "Associative. Its record lists a doubt.", "ωB97M-V": 90.8, "PBE0-D3(BJ)": 99.6, "r²SCAN-D4": 90.3, "LC-ωPBE-D3(BJ)": 90.0, "ωB97M-V in C-PCM": 92.7}, {"member": "Si(OSi(OH)₃)(OH)₂–OSi(OH)₃", "note": "Associative.", "ωB97M-V": 79.0, "PBE0-D3(BJ)": 74.1, "r²SCAN-D4": 67.8, "LC-ωPBE-D3(BJ)": 73.1, "ωB97M-V in C-PCM": 78.3}, {"member": "Si(OSi(OH)₃)₂(OH)–OSi(OH)₃", "note": "Associative.", "ωB97M-V": 80.6, "PBE0-D3(BJ)": 78.8, "r²SCAN-D4": 73.4, "LC-ωPBE-D3(BJ)": 78.4, "ωB97M-V in C-PCM": 83.1}], "agreement": {"margin": 4.0, "all methods": {"on_each_member's_sign": {"agree": 3, "disagree": 0}, "on_each_pair's_order": {"agree": 2, "disagree": 0, "too_close_to_tell": 1}}, "PBE0-D3(BJ) against ωB97M-V": {"on_each_member's_sign": {"agree": 3, "disagree": 0}, "on_each_pair's_order": {"agree": 2, "disagree": 0, "too_close_to_tell": 1}, "mean_difference": 0.7, "mean_absolute_difference_as_percent_of_the_mean_size": 6.2, "mean_absolute_difference_in_changes_between_members_as_percent_of_their_mean_size": 116.1}, "r²SCAN-D4 against ωB97M-V": {"on_each_member's_sign": {"agree": 3, "disagree": 0}, "on_each_pair's_order": {"agree": 2, "disagree": 0, "too_close_to_tell": 1}, "mean_difference": -6.3, "mean_absolute_difference_as_percent_of_the_mean_size": 7.5, "mean_absolute_difference_in_changes_between_members_as_percent_of_their_mean_size": 90.7}, "LC-ωPBE-D3(BJ) against ωB97M-V": {"on_each_member's_sign": {"agree": 3, "disagree": 0}, "on_each_pair's_order": {"agree": 2, "disagree": 0, "too_close_to_tell": 1}, "mean_difference": -2.97, "mean_absolute_difference_as_percent_of_the_mean_size": 3.6, "mean_absolute_difference_in_changes_between_members_as_percent_of_their_mean_size": 43.2}, "ωB97M-V in C-PCM against ωB97M-V": {"on_each_member's_sign": {"agree": 3, "disagree": 0}, "on_each_pair's_order": {"agree": 2, "disagree": 0, "too_close_to_tell": 1}, "mean_difference": 1.23, "mean_absolute_difference_as_percent_of_the_mean_size": 2.0, "mean_absolute_difference_in_changes_between_members_as_percent_of_their_mean_size": 27.1}}}, {"quantity": "the path's highest free energy above the separate reactants at 25 °C, in kJ/mol", "methods_and_checks": ["Each cluster is a free molecule, whose name gives the bond that breaks after a dash, or as atoms 1 and 2 of its SMILES, and one step's rate isn't a film's etch rate. The functionals' values are def2-TZVPD single points by PySCF 2.15.1, in SMD water unless another continuum is named, on B3LYP-D4's structures, which a learned potential proposed, and with B3LYP-D4's vibrations. Any CCSD(T) is Psi4 1.11's DLPNO, with MP2's correction to the basis limit and ωB97M-V's solvation. The separate reactants are the cluster alone, and the etchant with its waters, each at 1 mol/L but for water, which is pure. Every method's barrier is along the path whose top is the lowest found by ωB97M-V, though it may start from a minimum beside that path, and every method's highest free energy is on that same path, which needn't be the lowest by the other methods. These calculations missed their check against measurements. ωB97M-V's barriers are 13 kJ/mol (17%) off on average for molecules in water, and order 49 of 53 clearly different pairs rightly, but its differences are about as far off as the measured ones are large. Against films' etch rates it's 27 kJ/mol (30%) off for Si, Ge and their compounds, and 44 (54%) too low for metals' oxides. It orders only 24 of 35 clear pairs of films rightly, and wrongly makes nitride faster than silica in dilute HF, and Ge slower than Si in H₂O₂.", "Water's own path also runs in such a bath, so a barrier above water's doesn't mean that this etchant slows the step."], "members": [{"member": "Si(OH)₃–OSi(OH)₃", "ωB97M-V": 90.8, "PBE0-D3(BJ)": 88.7, "r²SCAN-D4": 77.5, "LC-ωPBE-D3(BJ)": 89.9, "ωB97M-V in C-PCM": 92.1}, {"member": "Si(OSi(OH)₃)(OH)₂–OSi(OH)₃", "ωB97M-V": 79.0, "PBE0-D3(BJ)": 66.7, "r²SCAN-D4": 58.6, "LC-ωPBE-D3(BJ)": 73.1, "ωB97M-V in C-PCM": 78.3}, {"member": "Si(OSi(OH)₃)₂(OH)–OSi(OH)₃", "ωB97M-V": 80.6, "PBE0-D3(BJ)": 76.4, "r²SCAN-D4": 70.8, "LC-ωPBE-D3(BJ)": 78.4, "ωB97M-V in C-PCM": 83.1}], "agreement": {"margin": 4.0, "all methods": {"on_each_member's_sign": {"agree": 3, "disagree": 0}, "on_each_pair's_order": {"agree": 2, "disagree": 0, "too_close_to_tell": 1}}, "PBE0-D3(BJ) against ωB97M-V": {"on_each_member's_sign": {"agree": 3, "disagree": 0}, "on_each_pair's_order": {"agree": 2, "disagree": 0, "too_close_to_tell": 1}, "mean_difference": -6.2, "mean_absolute_difference_as_percent_of_the_mean_size": 7.4, "mean_absolute_difference_in_changes_between_members_as_percent_of_their_mean_size": 86.4}, "r²SCAN-D4 against ωB97M-V": {"on_each_member's_sign": {"agree": 3, "disagree": 0}, "on_each_pair's_order": {"agree": 2, "disagree": 0, "too_close_to_tell": 1}, "mean_difference": -14.5, "mean_absolute_difference_as_percent_of_the_mean_size": 17.4, "mean_absolute_difference_in_changes_between_members_as_percent_of_their_mean_size": 89.8}, "LC-ωPBE-D3(BJ) against ωB97M-V": {"on_each_member's_sign": {"agree": 3, "disagree": 0}, "on_each_pair's_order": {"agree": 2, "disagree": 0, "too_close_to_tell": 1}, "mean_difference": -3.0, "mean_absolute_difference_as_percent_of_the_mean_size": 3.6, "mean_absolute_difference_in_changes_between_members_as_percent_of_their_mean_size": 42.4}, "ωB97M-V in C-PCM against ωB97M-V": {"on_each_member's_sign": {"agree": 3, "disagree": 0}, "on_each_pair's_order": {"agree": 2, "disagree": 0, "too_close_to_tell": 1}, "mean_difference": 1.03, "mean_absolute_difference_as_percent_of_the_mean_size": 1.8, "mean_absolute_difference_in_changes_between_members_as_percent_of_their_mean_size": 27.1}}}]}